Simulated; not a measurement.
{"formula": "Y11Nb3O24", "space_group": "P1", "property": "surface energy and band edges", "of": {"face": "(1 1 1)", "terminations": ["2 O, with O at 0.19 Å beneath it as cut", "3 O, with 3 O at 0.31 Å and 2 Y at 0.75 Å beneath it as cut"]}, "method": {"name": "r²SCAN on a slab", "program": "dft"}, "notes": ["The cut breaks 13.3 Y–O (2.26 to 2.44 Å) and 1.2 Nb–O (2.06 Å) bonds per nm², for the two new faces together.", "The slab's two sides differ, so its energy and stress are their means, and any pair of numbers is in the order of the terminations.", "The slab is bare and stoichiometric. A learned potential (PET-OMat) chose its cut.", "The remaining notes are on the crystal's structure and ground state.", "In a wide-gap oxide of Ti, V, Nb, Ta, Mo or W, the gap in r²SCAN is typically 0 to 15% below the measured edge of absorption, by our tests."], "caution": "Some of these results are doubtful; see the notes after them.", "structure": {"cell": {"a": 8.298, "b": 8.341, "c": 8.4, "alpha": 70.84, "beta": 72.43, "gamma": 71.55}, "sites": [["Y", "1a", 0, 0, 0], ["Y", "1a", 0.0204, 0.8065, 0.6688], ["Y", "1a", 0.1928, 0.3597, 0.8846], ["Y", "1a", 0.2224, 0.1716, 0.547], ["Y", "1a", 0.3222, 0.9756, 0.2096], ["Y", "1a", 0.4964, 0.4984, 0.4829], ["Y", "1a", 0.5272, 0.3044, 0.1543], ["Y", "1a", 0.6888, 0.8657, 0.3792], ["Y", "1a", 0.715, 0.6658, 0.0452], ["Y", "1a", 0.8331, 0.4644, 0.6923], ["Y", "1a", 0.8868, 0.1964, 0.3512], ["Nb", "1a", 0.1001, 0.5956, 0.2815], ["Nb", "1a", 0.4001, 0.6835, 0.8271], ["Nb", "1a", 0.6059, 0.0815, 0.7666], ["O", "1a", 0.0108, 0.3782, 0.4073], ["O", "1a", 0.034, 0.2408, 0.7827], ["O", "1a", 0.0963, 0.1706, 0.1104], ["O", "1a", 0.1175, 0.0065, 0.4537], ["O", "1a", 0.1865, 0.802, 0.1727], ["O", "1a", 0.2107, 0.8894, 0.7831], ["O", "1a", 0.2713, 0.5255, 0.0262], ["O", "1a", 0.2862, 0.5992, 0.6936], ["O", "1a", 0.3163, 0.4416, 0.3597], ["O", "1a", 0.3969, 0.2278, 0.6747], ["O", "1a", 0.4436, 0.0749, 0.354], ["O", "1a", 0.4725, 0.1635, 0.9811], ["O", "1a", 0.5074, 0.8576, 0.8767], ["O", "1a", 0.5357, 0.7502, 0.2789], ["O", "1a", 0.5816, 0.6678, 0.6145], ["O", "1a", 0.6076, 0.5138, 0.9248], ["O", "1a", 0.6816, 0.417, 0.2542], ["O", "1a", 0.6988, 0.2913, 0.6364], ["O", "1a", 0.7441, 0.9874, 0.5636], ["O", "1a", 0.777, 0.0915, 0.1902], ["O", "1a", 0.8136, 0.9446, 0.8689], ["O", "1a", 0.9042, 0.7136, 0.1715], ["O", "1a", 0.9418, 0.5673, 0.8504], ["O", "1a", 0.9678, 0.6764, 0.486]], "relaxed_in": "r²SCAN", "starting_structure": "a guess, made by putting other elements into another crystal's structure, and relaxing or resizing it with learned potentials", "slab": {"atoms": 114, "thickness_A": 18.5, "surface_cell": {"a": 9.7, "b": 9.73, "gamma": 61.0}}}, "values": {"mean_surface_energy_J_per_m2": null, "ionisation_energy_eV": null, "electron_affinity_eV": null}, "ground_state": {"method": "r²SCAN", "program": "dft", "energy_above_hull_meV_per_atom": 0, "magnetic_order": "none"}, "notes_on_the_results": {"notes": ["As cut, the slab has an electric field inside, from a polar cut or from charge that passes between its sides, and it wasn't relaxed. Another termination of this face needn't have one. Such a field tilts a slab's levels, and makes its energy depend on its thickness. So its figures are unreliable, and none is given as a value."], "on_the_method": {"known_error": "None applies, since it gives no value."}}, "run_times": {"this_property": ["The learned potential PET-OMat, first guess at the structure, which DFT may not use (38 atoms): 13 s on 4 vCPUs (AMD EPYC).", "The learned potential PET-OMat, screening and relaxations of candidate slabs, 8 runs: from 10 s (at most 128 atoms) to 7.3 min (at most 128 atoms, 12 faces) on 16 vCPUs (AMD EPYC), summing to 26 min.", "r²SCAN single point, 25 runs: from 20 s (38 atoms, 32 k-points) to 10 min (114 atoms, 36 k-points, cell with vacuum) on 16 vCPUs, summing to 77 min.", "r²SCAN single point, 3 runs (228 atoms, cell with vacuum): from 12 min to 24 min (both of those: 20 k-points) on 32 vCPUs (Intel Xeon), summing to 51 min.", "r²SCAN relaxation in a fixed cell, 6 runs (4 k-points, cell with vacuum): from 1.8 min (152 atoms, 5 steps) to 10 min (228 atoms, 8 steps) on 16 vCPUs (Intel Xeon), summing to 36 min.", "r²SCAN single point with band energies, 4 runs: from 28 s (38 atoms, 3×3×3 k-mesh, bands at 1 k-point) to 14 min (228 atoms, 4 k-points, bands at 14 k-points, cell with vacuum) on 16 vCPUs (Intel Xeon), summing to 38 min.", "r²SCAN single point with band energies (38 atoms, 12 k-points, bands at 1 k-point): 35 s on 4 vCPUs (Intel Xeon).", "HSE06 single point with band energies (38 atoms, 12 k-points, bands at 7 k-points): 2.1 min on 16 vCPUs (AMD EPYC).", "HSE06 single point, 3 runs (152 atoms, 1 k-point, cell with vacuum): 2.2 to 2.6 min each on 16 vCPUs (Intel Xeon), summing to 7.2 min.", "Together these used 77 vCPU-hours.", "These runs were for 7 cuts of its faces together."]}}